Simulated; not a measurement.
{"series": "Adsorption of RuCp2 on monoclinic ZrO₂(-111)", "what_changes": "how the surface is ended", "about": "These values are gathered from the members' own records, and the series may have further members that aren't given here. A pair of members is compared in the methods that have both. The methods disagree on it if two put it in opposite orders, each by more than any stated margin, and it's otherwise too close to tell if one is within that margin. Signs are counted likewise. A percentage is null where the mean size is within the margin. Agreement between methods doesn't show that they're right.", "quantities": [{"quantity": "adsorption energy, in eV", "methods_and_checks": ["Plane-wave PAW DFT, with one adsorbate in a periodic slab's cell. A learned potential proposed the poses, r²SCAN+rVV10 relaxed the best, and the other functionals took its lowest structure, which they relaxed again on metals and left as it was elsewhere, so another form may be lower in them. Each value is for the lowest structure found in which the adsorbate stays whole, counted from the clean slab and the free adsorbate, and is negative for binding. A member that reacted in every start, or in effect in its lowest structure, is missing. Reactions weren't searched for and no barrier was calculated, so a member with no remark on a lower product may be only metastable too. Members can also differ in their cell, as each one's coverage shows, and unlike surfaces in their slab's thickness and in how fully they're ended."], "members": [{"member": "bare monoclinic ZrO₂(-111)", "note": "0.8 per nm²; C partly bonded to the surface's Zr at 3.06 Å; its class is unchecked against measurements", "r²SCAN+rVV10": -0.92, "rev-vdW-DF2": -0.72, "RPBE-D3": -0.76, "HSE06-D3": -1.04, "ωB97M-V": -1.0}, {"member": "fluorinated monoclinic ZrO₂(-111), with 18.0 F per nm²", "note": "0.8 per nm²; Ru bonded to the surface's Zr at 2.86 Å, with 2 Zr–O and 5 Zr–F bonds of the slab opened; counted from a metastable form of the clean slab; its class is unchecked against measurements", "r²SCAN+rVV10": -0.7, "rev-vdW-DF2": -0.78, "RPBE-D3": -1.09, "HSE06-D3": -0.91, "ωB97M-V": -0.65}, {"member": "hydroxylated monoclinic ZrO₂(-111), with 4.5 bridging OH per nm²", "note": "0.8 per nm²; H partly bonded to the surface's Zr at 2.58 Å; its class is unchecked against measurements", "r²SCAN+rVV10": -0.86, "rev-vdW-DF2": -0.69, "RPBE-D3": -0.87, "HSE06-D3": -1.05, "ωB97M-V": -0.93}, {"member": "hydroxylated monoclinic ZrO₂(-111), with 2.3 terminal OH, 2.3 bridging OH and 2.3 H₂O per nm²", "note": "0.8 per nm²; no bond to the surface; its class is unchecked against measurements", "r²SCAN+rVV10": -0.81, "rev-vdW-DF2": -0.62, "RPBE-D3": -0.81, "HSE06-D3": -0.94, "ωB97M-V": -0.86}], "agreement": {"margin": 0.05, "all methods": {"on_each_member's_sign": {"agree": 4, "disagree": 0}, "on_each_pair's_order": {"agree": 0, "disagree": 4, "too_close_to_tell": 2}}, "rev-vdW-DF2 against r²SCAN+rVV10": {"on_each_member's_sign": {"agree": 4, "disagree": 0}, "on_each_pair's_order": {"agree": 1, "disagree": 3, "too_close_to_tell": 2}, "mean_difference": 0.12, "mean_absolute_difference_as_percent_of_the_mean_size": 19.5, "mean_absolute_difference_in_changes_between_members_as_percent_of_their_mean_size": 121.1}, "RPBE-D3 against r²SCAN+rVV10": {"on_each_member's_sign": {"agree": 4, "disagree": 0}, "on_each_pair's_order": {"agree": 0, "disagree": 4, "too_close_to_tell": 2}, "mean_difference": -0.06, "mean_absolute_difference_as_percent_of_the_mean_size": 17.0, "mean_absolute_difference_in_changes_between_members_as_percent_of_their_mean_size": 233.8}, "HSE06-D3 against r²SCAN+rVV10": {"on_each_member's_sign": {"agree": 4, "disagree": 0}, "on_each_pair's_order": {"agree": 3, "disagree": 0, "too_close_to_tell": 3}, "mean_difference": -0.163, "mean_absolute_difference_as_percent_of_the_mean_size": 19.8, "mean_absolute_difference_in_changes_between_members_as_percent_of_their_mean_size": 46.5}, "ωB97M-V against r²SCAN+rVV10": {"on_each_member's_sign": {"agree": 4, "disagree": 0}, "on_each_pair's_order": {"agree": 5, "disagree": 0, "too_close_to_tell": 1}, "mean_difference": -0.0375, "mean_absolute_difference_as_percent_of_the_mean_size": 7.6, "mean_absolute_difference_in_changes_between_members_as_percent_of_their_mean_size": 57.7}}}]}